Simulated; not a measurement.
{"formula": "Ti2Mo13", "space_group": "P-1", "property": "Bader charges", "method": {"name": "r²SCAN, with Bader's analysis of the density", "program": "our DFT code", "known_error": "In our tests on over 100 crystals, our DFT code's and VASP's mean charges of an element differed by 0.01 e in the median, and by about 0.3 e at most, in perchlorates, where our DFT code's match a calculation with all the electrons."}, "notes": ["Sites are numbered by element in the order of the structure's list, and are given only where an element's atoms differ by 0.05 e or more.", "A Bader charge is not an oxidation state: in a salt it's usually smaller, and in an alloy it also counts how the atoms share the space.", "Our own script averages the atoms' charges, and gives any maximum of the density on a bond between two like atoms of a non-metal or metalloid to those atoms.", "Electrons between the atoms, as in an electride, count as an atom's unless the density has a maximum there."], "structure": {"cell": {"a": 5.231, "b": 7.039, "c": 7.033, "alpha": 66.41, "beta": 82.29, "gamma": 82.22}, "sites": [["Ti", "2i", 0.1312, 0.4666, 0.8027], ["Mo", "1a", 0, 0, 0], ["Mo", "2i", 0.0651, 0.7352, 0.4004], ["Mo", "2i", 0.2047, 0.1967, 0.2011], ["Mo", "2i", 0.2646, 0.931, 0.5997], ["Mo", "2i", 0.3384, 0.6678, 0.0007], ["Mo", "2i", 0.3947, 0.4, 0.4027], ["Mo", "2i", 0.4696, 0.1328, 0.7997]], "relaxed_in": "r²SCAN", "starting_structure": "a guess, made by putting other elements into another crystal's structure, and relaxing or resizing it with learned potentials"}, "values": {"mean_charges_e": {"Ti": 1.2, "Mo": -0.18}, "charges_of_unlike_sites_e": {"Mo1": -0.09, "Mo2": -0.23, "Mo3": -0.25, "Mo4": -0.04, "Mo5": -0.31, "Mo6": -0.22, "Mo7": -0.1}, "mean_basin_volumes_Å3": {"Ti": 9.9, "Mo": 16.5}}, "ground_state": {"method": "r²SCAN", "program": "our DFT code", "energy_above_hull_meV_per_atom": 0, "magnetic_order": "none"}, "run_times": {"this_property": ["Our DFT code, r²SCAN single point with Bader charges (15 atoms, 420 k-points): 39 s on 16 vCPUs (AMD EPYC)."]}}